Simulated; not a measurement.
{"material": "Fm-3m Th(100) on Fm-3m MgSe(100)", "family": "metals on semiconductors and insulators", "design": {"substrate": "MgSe", "film": "Th", "fit": 1}, "method": "One abrupt interface between two stoichiometric slabs in vacuum, at 0 K, with the film strained to the substrate. Indices are on the axes of each space group's standard setting. Each crystal was relaxed beforehand in r²SCAN+rVV10 in VASP. The learned potential PET-MAD ranked its faces and endings, and with D3 chose the arrangement, and but for magnetic metals and some other magnets set the film's thinning and inner displacements and each slab's far face, which DFT holds as they are. r²SCAN+rVV10 in our DFT code (PAW, 480 eV, dipole correction) relaxed up to 6 Å on each side of the interface, and the same atoms of each slab alone, for up to three pairs of endings. The values are those of the pair with the highest work of separation less the cost of its two cuts, which is the potential's less what the bare slabs gain in DFT. Band edges are those of the unstrained bulk crystals in HSE06, plus any spin–orbit shift from r²SCAN in VASP, lined up by the atoms' potentials in each slab's middle, and followed to the interface along any field there.", "check_against_measurements": {"summary": "The barriers were compared with published measurements on 249 pairs, whatever face was measured and with a pair's two barriers related by its measured gap, and were 0.45 eV off for electrons and 0.53 for holes (root mean square), with the largest misses on wide gaps. Their differences between two substrates under one metal beat predicting none, though for electrons only narrowly without the gaps of over 5 eV, but those between two metals on one substrate didn't: they were 0.44 eV off against 0.38, though 70% of those measured at 0.2 eV or more had the right sign. The works were compared with those of 62 pairs, mostly from liquid drops on ceramics or glass and then raised by 28% (the median by which the solid metals' calculated surface energies exceed their liquids' measured surface tensions), and were 0.76 J/m² too high on average, most of all on nitrides, SiC and diamond, and their differences were worse than predicting none (1.04 against 0.54 J/m²). The dipole is unchecked. Where two metals' barriers were calculated to differ by 0.65 eV or more, the measured difference was typically a third of that, so a ranking of metals is the calculation's, and may not hold in real contacts. The 25 electron barriers that were calculated at 0.6 eV or less, with 1.5 eV or more for holes, were 0.5 eV too low on average. About a fifth of the library was added after this comparison: most of its magnets, ordered alloys and semimetals, every crystal of over 24 atoms, and those with Pr, Nd or a noble gas. Eleven electron barriers with those metals, seven of them Cr's, were then 0.77 eV off, or 0.43 without Cr on BN, which was 2.2 eV too low. Three more were stopped unfinished.", "properties": {"electron barrier": {"bar": "missed, with an error in a change of substrate of 0.63 eV, against a bar of 0.40 and 1.31 for predicting no change", "least_change_taken_as_resolved": "0.65 eV"}, "hole barrier": {"bar": "missed, with an error in a change of substrate of 0.80 eV, against a bar of 0.40 and 1.71 for predicting no change", "least_change_taken_as_resolved": "0.8 eV"}}, "failed": {"a barrier's change between two metals on one substrate": "an error of 0.44 eV, against a bar of 0.40 and 0.38 for predicting no change", "work of separation": "an error in a change of 1.04 J/m², against a bar of 0.45 and 0.54 for predicting no change"}}, "known_limit": "Against measurements of liquid metals on crystals with a gap, this method's works of separation did worse than predicting no change. They are those of ideal, clean faces, and can be many times the measured ones, above all on diamond, SiC and nitrides. Our DFT code often warns that a k-mesh, which is shifted off Γ, lacks the crystal's symmetry. For 107 bulk crystals with that warning, the HSE06 gaps were within 0.1 eV of VASP's. Its effect on the slabs is untested.", "warnings": ["Nothing tests how far the two crystals would react in time, or whether this interface could be grown. Other faces, endings or oxygen contents can give very different values."], "caution": "Some of these results are doubtful; see the notes after them.", "substrate": {"formula": "MgSe", "space_group": "Fm-3m", "lattice_lengths_A": [5.451, 5.451, 5.451], "face": "(100)", "cells_in_the_ending": 1, "outer_planes_before_relaxing": "MgSe, MgSe at 2.7 Å", "on_the_relaxed_bare_face": "each element's outermost atom lies at a depth of 0.0 Å for Se and 0.2 Å for Mg", "hse06_gap_eV": 2.54, "r2scan_rvv10_gap_without_spin_orbit_coupling_eV": 2.47, "spin_orbit_coupling_included": true, "bare_ionisation_energy_eV": 5.51, "bare_electron_affinity_eV": 2.98}, "film": {"formula": "Th", "space_group": "Fm-3m", "lattice_lengths_A": [5.022, 5.022, 5.022], "face": "(100)", "cells_in_the_ending": 1, "outer_planes_before_relaxing": "Th, Th at 2.5 Å", "note": "The lattice lengths are the unstrained crystal's, and the bare levels the strained film's.", "bare_work_function_eV": 3.74}, "fit": "5 cells of Th(100) on 4 of MgSe(100), with [031] along [011], in 59.4 Å² and 81 atoms; the film is strained by −2.9% and −2.9% in the plane and +6.3% along its normal", "values": {"electron_barrier_eV": -0.03, "hole_barrier_eV": 2.57, "work_of_separation_J_per_m2": 1.02, "shortest_distance_across_A": 3.0, "interface_dipole_eV": 0.8}, "standard_errors": {}, "definitions": {"electron_barrier_eV": "The substrate's conduction edge less the Fermi level.", "hole_barrier_eV": "The Fermi level less the substrate's valence edge.", "work_of_separation_J_per_m2": "The energy to part the interface into two relaxed slabs, with the film still strained.", "shortest_distance_across_A": "The shortest distance between an atom of the substrate and one of the film.", "interface_dipole_eV": "How far joining raises the film's levels against the substrate's, from where a common vacuum level puts them."}, "search": ["the learned potential PET-MAD, with D3's dispersion, relaxed 32 placings, and has a work of separation of 1.32 J/m² for this one", "MgSe ends, before relaxing and in one cell of its face, in MgSe, MgSe at 2.7 Å"], "other_endings": [], "bonding": "shortest distance across 3.00 Å (Th–Se, the film's atom first); contacts within 1.17 times their covalent radii and 0.7 Å of both atoms' shortest: Th–Se 15.1 per nm² at 3.00–3.53 Å, Th–Mg 13.5 per nm² at 3.32–3.76 Å", "structure": {"cell_A": [[7.709, 0.0, 0.0], [0.0, 7.709, 0.0], [0.0, 0.0, 43.2]], "symbols": "Mg Se Mg Se Mg Se Mg Se Mg Se Mg Se Mg Se Mg Se Mg Se Mg Se Mg Se Mg Se Mg Se Mg Se Mg Se Mg Se Mg Se Mg Se Mg Se Mg Se Mg Se Mg Se Mg Se Mg Se Mg Se Mg Se Mg Se Mg Se Th Th Th Th Th Th Th Th Th Th Th Th Th Th Th Th Th Th Th Th Th Th Th Th Th", "substrate_atoms": 56, "positions_from_the_learned_potential_A": [[0.01, 3.85, 7.03], [1.93, 1.92, 6.82], [1.93, 1.93, 9.56], [7.71, 3.85, 9.66], [0.0, 3.85, 12.35], [1.93, 1.93, 12.35], [1.93, 1.93, 15.08], [0.0, 3.85, 15.08], [0.0, 3.85, 17.8], [1.93, 1.93, 17.8], [1.93, 1.93, 20.44], [7.69, 3.88, 20.58], [0.08, 7.7, 23.22], [1.92, 1.93, 23.13], [0.01, 7.71, 7.03], [1.93, 5.77, 6.82], [1.93, 5.78, 9.56], [7.71, 7.71, 9.66], [0.0, 7.71, 12.35], [1.93, 5.78, 12.35], [1.93, 5.78, 15.08], [0.0, 7.71, 15.08], [0.0, 7.71, 17.8], [1.93, 5.78, 17.8], [1.93, 5.78, 20.48], [7.68, 7.68, 20.59], [7.7, 3.78, 23.21], [1.93, 5.79, 23.4], [3.86, 3.85, 7.03], [5.79, 1.92, 6.82], [5.78, 1.93, 9.56], [3.85, 3.85, 9.66], [3.85, 3.85, 12.35], [5.78, 1.93, 12.35], [5.78, 1.93, 15.08], [3.85, 3.85, 15.08], [3.85, 3.85, 17.8], [5.78, 1.93, 17.8], [5.78, 1.93, 20.48], [3.88, 3.87, 20.59], [3.87, 0.09, 23.22], [5.78, 1.93, 23.4], [3.86, 7.71, 7.03], [5.79, 5.77, 6.82], [5.78, 5.78, 9.56], [3.85, 7.71, 9.66], [3.85, 7.71, 12.35], [5.78, 5.78, 12.35], [5.78, 5.78, 15.08], [3.85, 7.71, 15.08], [3.85, 7.71, 17.8], [5.78, 5.78, 17.8], [5.78, 5.78, 20.41], [3.88, 7.68, 20.59], [3.77, 3.87, 23.22], [5.79, 5.78, 23.72], [0.4, 5.01, 36.38], [7.34, 2.69, 33.92], [0.4, 5.0, 31.28], [7.37, 2.7, 28.7], [0.38, 5.36, 26.17], [1.94, 1.93, 36.38], [1.18, 7.32, 33.92], [1.95, 1.92, 31.28], [1.18, 7.35, 28.71], [1.94, 1.91, 26.1], [5.02, 3.47, 36.38], [4.26, 1.15, 33.92], [5.03, 3.46, 31.28], [4.23, 1.16, 28.71], [5.36, 3.49, 26.17], [6.56, 0.39, 36.38], [5.8, 5.78, 33.92], [6.57, 0.38, 31.28], [5.8, 5.78, 28.83], [6.21, 0.37, 26.17], [3.48, 6.56, 36.38], [2.72, 4.24, 33.92], [3.49, 6.55, 31.28], [2.71, 4.21, 28.71], [3.5, 6.21, 26.18]], "relaxed_positions_A": [[0.01, 3.85, 7.03], [1.93, 1.92, 6.82], [1.93, 1.93, 9.56], [7.71, 3.85, 9.66], [0.0, 3.85, 12.35], [1.93, 1.93, 12.35], [1.93, 1.93, 15.08], [0.0, 3.85, 15.08], [0.0, 3.85, 17.8], [1.93, 1.93, 17.8], [1.93, 1.93, 20.47], [7.7, 3.87, 20.53], [0.1, 7.68, 23.24], [1.93, 1.93, 23.1], [0.01, 7.71, 7.03], [1.93, 5.77, 6.82], [1.93, 5.78, 9.56], [7.71, 7.71, 9.66], [0.0, 7.71, 12.35], [1.93, 5.78, 12.35], [1.93, 5.78, 15.08], [0.0, 7.71, 15.08], [0.0, 7.71, 17.8], [1.93, 5.78, 17.8], [1.93, 5.78, 20.56], [7.69, 7.7, 20.53], [7.68, 3.76, 23.24], [1.93, 5.78, 23.33], [3.86, 3.85, 7.03], [5.79, 1.92, 6.82], [5.78, 1.93, 9.56], [3.85, 3.85, 9.66], [3.85, 3.85, 12.35], [5.78, 1.93, 12.35], [5.78, 1.93, 15.08], [3.85, 3.85, 15.08], [3.85, 3.85, 17.8], [5.78, 1.93, 17.8], [5.78, 1.93, 20.56], [3.87, 3.87, 20.53], [3.88, 0.1, 23.24], [5.78, 1.93, 23.33], [3.86, 7.71, 7.03], [5.79, 5.77, 6.82], [5.78, 5.78, 9.56], [3.85, 7.71, 9.66], [3.85, 7.71, 12.35], [5.78, 5.78, 12.35], [5.78, 5.78, 15.08], [3.85, 7.71, 15.08], [3.85, 7.71, 17.8], [5.78, 5.78, 17.8], [5.78, 5.78, 20.59], [3.87, 7.69, 20.53], [3.75, 3.88, 23.24], [5.78, 5.78, 23.52], [0.38, 5.02, 36.41], [7.33, 2.7, 33.95], [0.39, 5.01, 31.31], [7.35, 2.71, 28.72], [0.4, 5.32, 26.14], [1.93, 1.93, 36.41], [1.16, 7.32, 33.95], [1.93, 1.92, 31.31], [1.15, 7.34, 28.72], [1.93, 1.93, 26.1], [5.01, 3.48, 36.41], [4.25, 1.16, 33.95], [5.02, 3.47, 31.31], [4.22, 1.14, 28.72], [5.32, 3.46, 26.14], [6.55, 0.39, 36.41], [5.79, 5.78, 33.95], [6.56, 0.38, 31.31], [5.79, 5.78, 28.85], [6.25, 0.39, 26.14], [3.47, 6.56, 36.41], [2.71, 4.24, 33.95], [3.47, 6.55, 31.31], [2.71, 4.22, 28.72], [3.47, 6.25, 26.14]], "largest_force_eV_per_A": 0.033}, "notes_on_the_results": {"warnings": ["A negative barrier's size isn't reliable, since the edges were corrected after the charge had settled, and the k-mesh misses the band's extremum. It means that there is little or no barrier, and that the other is about the gap."]}, "run_times": ["structure search with the learned potential PET-MAD and D3 (81 atoms): 113 s on 16 vCPUs (AMD EPYC).", "r²SCAN+rVV10 potentials and edges of a bulk crystal in our DFT code (2 atoms): 5 s on 16 vCPUs (AMD EPYC).", "HSE06 band edges of a bulk crystal in our DFT code (2 atoms): 6 s on 16 vCPUs (AMD EPYC).", "r²SCAN+rVV10 relaxation of a slab in our DFT code, 2 runs (56 to 81 atoms): 55 to 431 s each on 16 vCPUs (Intel Xeon).", "r²SCAN+rVV10 single point of a slab in our DFT code, 2 runs (56 to 81 atoms): 37 to 240 s each on 16 vCPUs (AMD EPYC).", "r²SCAN+rVV10 relaxation of a slab in our DFT code (25 atoms): 65 s on 16 vCPUs (AMD EPYC).", "r²SCAN+rVV10 single point of a slab in our DFT code (25 atoms): 62 s on 16 vCPUs (AMD EPYC)."]}